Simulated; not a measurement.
{"title": "Ordered monolayers of R–COOH (R = 1H,1H,2H,2H-perfluorodecyl) on bare Pt(111)", "method": "Plane-wave PAW DFT in VASP 6.6.1, at 0 K with no vibrations. rev-vdW-DF2 relaxed the structures, and r²SCAN+rVV10, optB88-vdW and BEEF-vdW are single points on those. The three vdW-DFs use VASP's recommended PAW datasets at 500 eV, and r²SCAN+rVV10 harder ones at 600 eV. The single points have real-space projectors, a dipole correction and on a metal a finer mesh of k-points than the relaxations. Smearing is Gaussian, of 0.15 eV on a metal and otherwise 0.03, and energies are extrapolated to none. At each density, rigid molecules with extended chains were packed from random starts, the learned potential PET-MAD-S with D3 relaxed and varied the best of those, and DFT relaxed the lowest few. The free molecule is the lowest of up to four conformers, with its chain extended.", "known_errors": "This kind of calculation missed our marks against measured monolayers, each of which was compared at its measured density, or else at the one with the lowest energy per molecule. For 33 layers the change of work function was off by 0.5 to 0.6 eV (69 to 87%, by the functional), mostly too negative, which is about as poor as guessing one value. Only 8 of those were measured from a clean face, and there rev-vdW-DF2 was off by 0.4 eV (56%). The tilts of 22 were off by 23° (109%), mostly too large. The thicknesses of 13 were off by 18%, and the densities of 18 by 19%, both mostly too small. The energies are unchecked. A second, harder search of 55 random layers found a packing over 0.1 eV lower for 3 of them, by up to 0.3 eV (16%). It moved their changes of work function, which depend strongly on the packing, by about 0.14 eV (12%) on average, and by up to 1.6 eV. Finer k-points moved 16 layers' energies by at most 0.02 eV (0.3% on average). The layer is a perfect crystal with at most three molecules in its cell, on a flat face. So small a cell can space the heads unevenly, which overstates a layer's crowding. A real layer has disordered chains, domains and pinholes, and may rebuild the face, as thiolates do on Cu, Ag and Au by binding adatoms. The search started from the stated form of the head, with acidic protons free to move, so another form may be lower. No barrier to forming the layer, or to its falling apart, was calculated. The energies leave out the entropy that a gas loses on binding, and any solvent, so they don't by themselves say which density forms. ", "face": {"name": "bare Pt(111)", "made": "The slab was cut from the bulk crystal, with 4 atomic layers. The lowest 2 are held at the bulk's places. It keeps the lattice constants of r²SCAN+rVV10, and was relaxed again in each layer's own cell."}, "molecule": {"formula": "C₁₁H₅F₁₇O₂", "smiles": "OC(=O)CCC(F)(F)C(F)(F)C(F)(F)C(F)(F)C(F)(F)C(F)(F)C(F)(F)C(F)(F)F", "R": "1H,1H,2H,2H-perfluorodecyl"}, "equation": "R–COOH → RCOO* + ½ H₂", "notation": "* marks what is on the face, and a negative energy is downhill from the clean face and the gas. A tilt is from the face's normal, and the thickness runs from the clean face's highest atom to each molecule's highest, both other than H, and is averaged over the cell's molecules. The change of work function is that of the vacuum level over the face, against that under the slab.", "layers": [{"molecules_per_nm²": 3.75, "area_per_molecule_Å²": 26.7, "molecules_in_the_cell": 1, "k_points": "8×9", "energy_of_the_equation_per_molecule_eV": {"rev-vdW-DF2": -0.83, "r²SCAN+rVV10": -1.3, "optB88-vdW": -1.44, "BEEF-vdW": -0.64}, "energy_per_area_in_rev-vdW-DF2_eV_per_nm²": -3.1, "change_of_work_function_eV": {"rev-vdW-DF2": 0.13, "r²SCAN+rVV10": 0.15, "optB88-vdW": 0.18, "BEEF-vdW": 0.34}, "work_function_of_the_clean_slab_eV": {"rev-vdW-DF2": 5.99, "r²SCAN+rVV10": 5.84, "optB88-vdW": 6.0, "BEEF-vdW": 5.92}, "tilt_of_each_tail_degrees": [32], "thickness_Å": 15.2, "gauche_bonds_within_the_cell's_tails": 0, "each_molecule's_bonds_to_the_face_Å": ["O–Pt 2.11, O–Pt 2.13"], "packings_relaxed_with_the_potential": 70, "DFT's_other_packings_above_it_eV_per_molecule": [0.05, 0.08]}, {"molecules_per_nm²": 3.0, "area_per_molecule_Å²": 33.4, "molecules_in_the_cell": 1, "k_points": "6×9", "energy_of_the_equation_per_molecule_eV": {"rev-vdW-DF2": -0.91, "r²SCAN+rVV10": -1.32, "optB88-vdW": -1.47, "BEEF-vdW": -0.74}, "energy_per_area_in_rev-vdW-DF2_eV_per_nm²": -2.7, "change_of_work_function_eV": {"rev-vdW-DF2": -0.06, "r²SCAN+rVV10": -0.04, "optB88-vdW": -0.01, "BEEF-vdW": 0.11}, "work_function_of_the_clean_slab_eV": {"rev-vdW-DF2": 5.98, "r²SCAN+rVV10": 5.84, "optB88-vdW": 5.99, "BEEF-vdW": 5.92}, "tilt_of_each_tail_degrees": [47], "thickness_Å": 13.0, "gauche_bonds_within_the_cell's_tails": 0, "each_molecule's_bonds_to_the_face_Å": ["O–Pt 2.10, O–Pt 2.11"], "packings_relaxed_with_the_potential": 80, "DFT's_other_packings_above_it_eV_per_molecule": [0.0, 0.06]}, {"molecules_per_nm²": 2.5, "area_per_molecule_Å²": 40.0, "molecules_in_the_cell": 1, "k_points": "6×8", "energy_of_the_equation_per_molecule_eV": {"rev-vdW-DF2": -0.85, "r²SCAN+rVV10": -1.13, "optB88-vdW": -1.33, "BEEF-vdW": -0.75}, "energy_per_area_in_rev-vdW-DF2_eV_per_nm²": -2.1, "change_of_work_function_eV": {"rev-vdW-DF2": 0.0, "r²SCAN+rVV10": 0.02, "optB88-vdW": 0.05, "BEEF-vdW": 0.15}, "work_function_of_the_clean_slab_eV": {"rev-vdW-DF2": 5.99, "r²SCAN+rVV10": 5.84, "optB88-vdW": 6.0, "BEEF-vdW": 5.92}, "tilt_of_each_tail_degrees": [52], "thickness_Å": 12.1, "gauche_bonds_within_the_cell's_tails": 0, "each_molecule's_bonds_to_the_face_Å": ["O–Pt 2.11, O–Pt 2.12"], "packings_relaxed_with_the_potential": 80, "DFT's_other_packings_above_it_eV_per_molecule": [0.02, 0.02]}], "between_the_densities": {"molecules_per_nm²_with_the_lowest_energy_per_molecule": {"rev-vdW-DF2": 3.0, "r²SCAN+rVV10": 3.0, "optB88-vdW": 3.0, "BEEF-vdW": 2.5}, "one_density_is_within_0.05_eV_of_the_lowest_in_every_method": true, "energy_of_each_added_molecule_eV": {"from 2.50 to 3.00 per nm²": {"rev-vdW-DF2": -1.2, "r²SCAN+rVV10": -2.2, "optB88-vdW": -2.1, "BEEF-vdW": -0.7}, "from 3.00 to 3.75 per nm²": {"rev-vdW-DF2": -0.5, "r²SCAN+rVV10": -1.2, "optB88-vdW": -1.3, "BEEF-vdW": -0.3}}, "note": "An added molecule's energy is a small difference between two layers, which magnifies their errors several times."}, "structure_of_one_layer": {"molecules_per_nm²": 3.0, "cell_Å": [[-6.939, 2.404, 0.0], [0.0, -4.807, 0.0], [0.0, 0.0, 42.0]], "atoms_Å": ["Pt -1.39 -0.80 1.00 held", "Pt 0.00 -1.60 3.27 held", "Pt -5.55 0.02 5.55", "Pt -4.19 -0.78 7.90", "Pt -2.78 -3.21 1.00 held", "Pt -1.39 -4.01 3.27 held", "Pt 0.01 -0.01 5.56", "Pt -5.61 1.62 7.90", "Pt -5.55 1.60 1.00 held", "Pt -4.16 0.80 3.27 held", "Pt -2.79 0.01 5.53", "Pt -1.42 -0.78 7.82", "Pt 0.00 -3.21 1.00 held", "Pt -5.55 -1.60 3.27 held", "Pt -4.18 -2.36 5.59", "Pt -2.77 -3.18 7.81", "Pt -4.16 -0.80 1.00 held", "Pt -2.78 -1.60 3.27 held", "Pt -1.40 -2.41 5.50", "Pt -0.06 -3.19 7.81", "O -5.41 1.45 9.98", "C -4.73 0.53 10.54", "O -4.21 -0.51 10.00", "C -4.44 0.72 12.01", "C -3.00 1.26 12.14", "C -2.73 1.61 13.59", "F -3.03 0.54 14.40", "F -3.55 2.65 13.98", "C -1.25 2.03 13.89", "F -0.41 1.09 13.35", "F -1.02 3.21 13.23", "C -0.91 2.20 15.41", "F -1.77 3.12 15.94", "F -1.12 1.00 16.02", "C 0.56 2.66 15.74", "F 1.43 1.75 15.21", "F 0.78 3.87 15.14", "C 0.86 2.77 17.28", "F 0.04 3.72 17.82", "F 0.58 1.57 17.85", "C 2.34 3.14 17.64", "F 3.15 2.09 17.31", "F 2.73 4.22 16.91", "C 2.55 3.47 19.16", "F 2.07 4.72 19.41", "F 1.87 2.58 19.94", "C 4.05 3.45 19.62", "F 4.54 2.19 19.64", "F 4.14 3.97 20.86", "F 4.80 4.19 18.78", "H -4.54 -0.24 12.54", "H -5.16 1.44 12.42", "H -2.86 2.16 11.53", "H -2.27 0.50 11.81"]}, "run_times": ["rev-vdW-DF2 relaxation of a molecule in VASP, with the learned potential PET-MAD-S choosing the steps, 2 runs (35 atoms): 858 to 1,319 s each on 32 vCPUs (AMD EPYC).", "single points of a molecule in VASP, in rev-vdW-DF2, optB88-vdW, BEEF-vdW (35 atoms): 770 s on 32 vCPUs (Intel Xeon).", "single points of a molecule in VASP, in r²SCAN+rVV10 (35 atoms): 726 s on 32 vCPUs (AMD EPYC).", "rev-vdW-DF2 relaxation of a molecule in VASP, with the learned potential PET-MAD-S choosing the steps (2 atoms): 160 s on 8 vCPUs (AMD EPYC).", "single points of a molecule in VASP, in rev-vdW-DF2, optB88-vdW, BEEF-vdW (2 atoms): 206 s on 8 vCPUs (AMD EPYC).", "single points of a molecule in VASP, in r²SCAN+rVV10 (2 atoms): 183 s on 8 vCPUs (AMD EPYC).", "search over packings with the learned potential PET-MAD-S and D3, 3 runs (50 to 58 atoms): 213 to 510 s each on 16 vCPUs (AMD EPYC, Intel Xeon).", "rev-vdW-DF2 relaxation in VASP, with the learned potential PET-MAD-S choosing the steps, 11 runs (16 to 50 atoms): 550 to 2,500 s each on 16 vCPUs (AMD EPYC, Intel Xeon).", "single points in VASP, in rev-vdW-DF2, optB88-vdW, BEEF-vdW, 7 runs (16 to 50 atoms): 1,531 to 2,934 s each on 16 vCPUs (AMD EPYC, Intel Xeon).", "single points in VASP, in r²SCAN+rVV10, 6 runs (16 to 58 atoms): 1,917 to 6,692 s each on 32 vCPUs (AMD EPYC, Intel Xeon).", "single points in VASP, in rev-vdW-DF2, with spin (50 atoms): 1,522 s on 16 vCPUs (Intel Xeon).", "rev-vdW-DF2 relaxation in VASP, with the learned potential PET-MAD-S choosing the steps, 6 runs (54 to 58 atoms): 1,109 to 6,418 s each on 32 vCPUs (AMD EPYC, Intel Xeon).", "single points in VASP, in rev-vdW-DF2, optB88-vdW, BEEF-vdW, 3 runs (54 to 58 atoms): 1,742 to 2,744 s each on 32 vCPUs (AMD EPYC, Intel Xeon).", "single points in VASP, in rev-vdW-DF2, with spin, 2 runs (54 to 58 atoms): 933 to 1,026 s each on 32 vCPUs (AMD EPYC)."]}